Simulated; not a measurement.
{"material": "I4/mmm TiAl₃(112) on F-43m AlP(110)", "family": "metals on semiconductors and insulators", "design": {"substrate": "AlP", "film": "TiAl3", "fit": 1}, "method": "One abrupt interface between two stoichiometric slabs in vacuum, at 0 K, with the film strained to the substrate. Indices are on the axes of each space group's standard setting. Each crystal was relaxed beforehand in r²SCAN+rVV10 in VASP. The learned potential PET-MAD ranked its faces and endings, and with D3 chose the arrangement, and but for magnetic metals and some other magnets set the film's thinning and inner displacements and each slab's far face, which DFT holds as they are. r²SCAN+rVV10 in our DFT code (PAW, 480 eV, dipole correction) relaxed up to 6 Å on each side of the interface, and the same atoms of each slab alone, for up to three pairs of endings. The values are those of the pair with the highest work of separation less the cost of its two cuts, which is the potential's less what the bare slabs gain in DFT. Band edges are those of the unstrained bulk crystals in HSE06, plus any spin–orbit shift from r²SCAN in VASP, lined up by the atoms' potentials in each slab's middle, and followed to the interface along any field there.", "check_against_measurements": {"summary": "The barriers were compared with published measurements on 249 pairs, whatever face was measured and with a pair's two barriers related by its measured gap, and were 0.45 eV off for electrons and 0.53 for holes (root mean square), with the largest misses on wide gaps. Their differences between two substrates under one metal beat predicting none, though for electrons only narrowly without the gaps of over 5 eV, but those between two metals on one substrate didn't: they were 0.44 eV off against 0.38, though 70% of those measured at 0.2 eV or more had the right sign. The works were compared with those of 62 pairs, mostly from liquid drops on ceramics or glass and then raised by 28% (the median by which the solid metals' calculated surface energies exceed their liquids' measured surface tensions), and were 0.76 J/m² too high on average, most of all on nitrides, SiC and diamond, and their differences were worse than predicting none (1.04 against 0.54 J/m²). The dipole is unchecked. Where two metals' barriers were calculated to differ by 0.65 eV or more, the measured difference was typically a third of that, so a ranking of metals is the calculation's, and may not hold in real contacts. The 25 electron barriers that were calculated at 0.6 eV or less, with 1.5 eV or more for holes, were 0.5 eV too low on average. About a fifth of the library was added after this comparison: most of its magnets, ordered alloys and semimetals, every crystal of over 24 atoms, and those with Pr, Nd or a noble gas. Eleven electron barriers with those metals, seven of them Cr's, were then 0.77 eV off, or 0.43 without Cr on BN, which was 2.2 eV too low. Three more were stopped unfinished.", "properties": {"electron barrier": {"bar": "missed, with an error in a change of substrate of 0.63 eV, against a bar of 0.40 and 1.31 for predicting no change", "least_change_taken_as_resolved": "0.65 eV"}, "hole barrier": {"bar": "missed, with an error in a change of substrate of 0.80 eV, against a bar of 0.40 and 1.71 for predicting no change", "least_change_taken_as_resolved": "0.8 eV"}}, "failed": {"a barrier's change between two metals on one substrate": "an error of 0.44 eV, against a bar of 0.40 and 0.38 for predicting no change", "work of separation": "an error in a change of 1.04 J/m², against a bar of 0.45 and 0.54 for predicting no change"}}, "known_limit": "Against measurements of liquid metals on crystals with a gap, this method's works of separation did worse than predicting no change. They are those of ideal, clean faces, and can be many times the measured ones, above all on diamond, SiC and nitrides. Our DFT code often warns that a k-mesh, which is shifted off Γ, lacks the crystal's symmetry. For 107 bulk crystals with that warning, the HSE06 gaps were within 0.1 eV of VASP's. Its effect on the slabs is untested.", "warnings": ["Nothing tests how far the two crystals would react in time, or whether this interface could be grown. Other faces, endings or oxygen contents can give very different values."], "substrate": {"formula": "AlP", "space_group": "F-43m", "lattice_lengths_A": [5.464, 5.464, 5.464], "face": "(110)", "cells_in_the_ending": 1, "outer_planes_before_relaxing": "AlP, AlP at 1.9 Å", "on_the_relaxed_bare_face": "each element's outermost atom lies at a depth of 0.0 Å for P and 0.6 Å for Al", "hse06_gap_eV": 2.27, "r2scan_rvv10_gap_without_spin_orbit_coupling_eV": 1.86, "spin_orbit_coupling_included": false, "bare_ionisation_energy_eV": 6.29, "bare_electron_affinity_eV": 4.03}, "film": {"formula": "TiAl3", "space_group": "I4/mmm", "lattice_lengths_A": [3.816, 3.816, 8.548], "face": "(112)", "cells_in_the_ending": 1, "outer_planes_before_relaxing": "TiAl₃, TiAl₃ at 2.3 Å", "on_the_relaxed_bare_face": "each element's outermost atom lies at a depth of 0.0 Å for Al and 0.2 Å for Ti", "note": "The lattice lengths are the unstrained crystal's, and the bare levels the strained film's.", "bare_work_function_eV": 4.18}, "fit": "3 cells of TiAl₃(112) on 4 of AlP(110), with [1-10] along [001], in 84.4 Å² and 152 atoms; the film is strained by +1.9% and +1.2% in the plane and −0.3% along its normal", "values": {"electron_barrier_eV": 0.6, "hole_barrier_eV": 1.67, "work_of_separation_J_per_m2": 1.67, "shortest_distance_across_A": 2.44, "interface_dipole_eV": -0.44}, "standard_errors": {}, "definitions": {"electron_barrier_eV": "The substrate's conduction edge less the Fermi level.", "hole_barrier_eV": "The Fermi level less the substrate's valence edge.", "work_of_separation_J_per_m2": "The energy to part the interface into two relaxed slabs, with the film still strained.", "shortest_distance_across_A": "The shortest distance between an atom of the substrate and one of the film.", "interface_dipole_eV": "How far joining raises the film's levels against the substrate's, from where a common vacuum level puts them."}, "search": ["the learned potential PET-MAD, with D3's dispersion, relaxed 32 placings, and has a work of separation of 1.71 J/m² for this one", "AlP ends, before relaxing and in one cell of its face, in AlP, AlP at 1.9 Å", "TiAl₃ ends, before relaxing and in one cell of its face, in TiAl₃, TiAl₃ at 2.3 Å"], "other_endings": [], "bonding": "shortest distance across 2.44 Å (Al–P, the film's atom first); contacts within 1.17 times their covalent radii and 0.7 Å of both atoms' shortest: Al–P 3.6 per nm² at 2.44–2.65 Å, Ti–P 4.7 per nm² at 2.48–2.97 Å, Ti–Al 3.6 per nm² at 2.55–2.84 Å, Al–Al 3.6 per nm² at 2.61–2.81 Å", "structure": {"cell_A": [[0.0, 5.464, 0.0], [-15.453, 0.0, 0.0], [0.0, 0.0, 44.8]], "symbols": "Al P Al P Al P Al P Al P Al P Al P Al P Al P Al P Al P Al P Al P Al P Al P Al P Al P Al P Al P Al P Al P Al P Al P Al P Al P Al P Al P Al P Al P Al P Al P Al P Al P Al P Al P Al P Al P Al P Al P Al P Ti Al Al Al Ti Al Al Al Ti Al Al Al Ti Al Al Al Ti Al Al Al Ti Al Al Al Ti Al Al Al Ti Al Al Al Ti Al Al Al Ti Al Al Al Ti Al Al Al Ti Al Al Al Ti Al Al Al Ti Al Al Al Ti Al Al Al Ti Al Al Al Ti Al Al Al Ti Al Al Al", "substrate_atoms": 80, "positions_from_the_learned_potential_A": [[-9.66, 2.33, 7.45], [-11.6, 1.22, 6.84], [-11.59, 0.0, 8.86], [-9.66, 4.1, 8.96], [-9.66, 2.72, 10.9], [-11.59, 1.34, 10.86], [-11.59, 0.0, 12.8], [-9.66, 4.1, 12.8], [-9.66, 2.73, 14.74], [-11.59, 1.37, 14.74], [-11.59, 0.0, 16.67], [-9.66, 4.1, 16.67], [-9.66, 2.73, 18.6], [-11.59, 1.37, 18.6], [-11.59, 5.42, 20.45], [-9.63, 4.11, 20.52], [-9.68, 2.73, 22.42], [-11.61, 1.43, 22.26], [-11.55, 0.3, 24.22], [-9.83, 4.09, 24.34], [-5.8, 2.33, 7.45], [-7.73, 1.22, 6.84], [-7.73, 0.0, 8.86], [-5.8, 4.1, 8.96], [-5.79, 2.72, 10.9], [-7.73, 1.34, 10.86], [-7.73, 0.0, 12.8], [-5.8, 4.1, 12.8], [-5.8, 2.73, 14.74], [-7.73, 1.37, 14.74], [-7.73, 0.0, 16.67], [-5.8, 4.1, 16.67], [-5.8, 2.73, 18.6], [-7.73, 1.37, 18.6], [-7.71, 0.0, 20.52], [-5.79, 4.08, 20.58], [-5.82, 2.68, 22.51], [-7.75, 1.35, 22.47], [-7.83, 5.43, 24.38], [-5.81, 3.91, 24.52], [-1.94, 2.33, 7.45], [-3.87, 1.22, 6.84], [-3.86, 0.0, 8.86], [-1.93, 4.1, 8.96], [-1.93, 2.72, 10.9], [-3.86, 1.34, 10.86], [-3.86, 0.0, 12.8], [-1.93, 4.1, 12.8], [-1.93, 2.73, 14.74], [-3.86, 1.37, 14.74], [-3.86, 0.0, 16.67], [-1.93, 4.1, 16.67], [-1.93, 2.73, 18.6], [-3.86, 1.37, 18.6], [-3.87, 0.0, 20.53], [-1.94, 4.1, 20.55], [-1.92, 2.68, 22.43], [-3.86, 1.33, 22.52], [-3.81, 5.3, 24.38], [-1.78, 3.96, 24.39], [-13.53, 2.33, 7.45], [-0.0, 1.22, 6.84], [-0.0, 0.0, 8.86], [-13.52, 4.1, 8.96], [-13.52, 2.72, 10.9], [-15.45, 1.34, 10.86], [0.0, 0.0, 12.8], [-13.52, 4.1, 12.8], [-13.52, 2.73, 14.74], [0.0, 1.37, 14.74], [0.0, 0.0, 16.67], [-13.52, 4.1, 16.67], [-13.52, 2.73, 18.6], [0.0, 1.37, 18.6], [-0.0, 0.01, 20.51], [-13.54, 4.11, 20.52], [-13.51, 2.78, 22.46], [-15.42, 1.39, 22.43], [-15.37, 0.02, 24.32], [-13.39, 4.15, 24.4], [-4.44, 2.24, 37.85], [-4.2, 4.98, 37.96], [-1.78, 0.92, 37.91], [-1.78, 3.57, 37.9], [-5.86, 4.98, 35.69], [-5.89, 2.25, 35.61], [-3.3, 3.61, 35.65], [-3.3, 0.89, 35.65], [-2.2, 2.24, 33.38], [-2.2, 4.98, 33.38], [-4.77, 0.87, 33.38], [-4.77, 3.62, 33.38], [-3.66, 4.98, 31.1], [-3.67, 2.24, 31.1], [-6.24, 3.6, 31.1], [-6.24, 0.89, 31.1], [-5.17, 2.28, 28.8], [-5.14, 5.02, 28.92], [-2.57, 0.9, 28.87], [-2.54, 3.63, 28.86], [-1.53, 5.05, 26.59], [-1.62, 2.27, 26.38], [-4.09, 3.68, 26.75], [-4.05, 0.97, 26.71], [-9.59, 2.24, 37.85], [-9.36, 4.98, 37.96], [-6.94, 0.92, 37.91], [-6.94, 3.57, 37.9], [-11.01, 4.98, 35.69], [-11.04, 2.25, 35.61], [-8.45, 3.61, 35.65], [-8.45, 0.89, 35.65], [-7.35, 2.24, 33.38], [-7.35, 4.98, 33.38], [-9.92, 0.87, 33.38], [-9.92, 3.62, 33.38], [-8.82, 4.98, 31.1], [-8.82, 2.24, 31.1], [-11.39, 3.6, 31.1], [-11.39, 0.89, 31.1], [-10.29, 2.21, 28.77], [-10.28, 4.93, 28.85], [-7.71, 0.88, 28.87], [-7.7, 3.61, 28.86], [-6.52, 5.02, 26.68], [-6.64, 2.25, 26.41], [-9.1, 3.56, 26.58], [-9.15, 0.8, 26.68], [-14.74, 2.24, 37.85], [-14.51, 4.98, 37.96], [-12.09, 0.92, 37.91], [-12.09, 3.57, 37.9], [-0.71, 4.98, 35.69], [-0.74, 2.25, 35.61], [-13.6, 3.61, 35.65], [-13.6, 0.89, 35.65], [-12.5, 2.24, 33.38], [-12.5, 4.98, 33.38], [-15.07, 0.87, 33.38], [-15.07, 3.62, 33.38], [-13.97, 4.98, 31.1], [-13.97, 2.24, 31.1], [-1.09, 3.6, 31.1], [-1.09, 0.89, 31.1], [-0.03, 2.29, 28.75], [-15.45, 5.02, 28.86], [-12.86, 0.84, 28.83], [-12.87, 3.58, 28.8], [-11.69, 4.8, 26.56], [-11.81, 2.02, 26.48], [-14.36, 3.66, 26.58], [-14.46, 0.91, 26.66]], "relaxed_positions_A": [[-9.66, 2.33, 7.45], [-11.6, 1.22, 6.84], [-11.59, 0.0, 8.86], [-9.66, 4.1, 8.96], [-9.66, 2.72, 10.9], [-11.59, 1.34, 10.86], [-11.59, 0.0, 12.8], [-9.66, 4.1, 12.8], [-9.66, 2.73, 14.74], [-11.59, 1.37, 14.74], [-11.59, 0.0, 16.67], [-9.66, 4.1, 16.67], [-9.66, 2.73, 18.6], [-11.59, 1.37, 18.6], [-11.59, 5.41, 20.47], [-9.64, 4.09, 20.53], [-9.68, 2.72, 22.45], [-11.62, 1.43, 22.27], [-11.58, 0.28, 24.23], [-9.84, 4.08, 24.37], [-5.8, 2.33, 7.45], [-7.73, 1.22, 6.84], [-7.73, 0.0, 8.86], [-5.8, 4.1, 8.96], [-5.79, 2.72, 10.9], [-7.73, 1.34, 10.86], [-7.73, 0.0, 12.8], [-5.8, 4.1, 12.8], [-5.8, 2.73, 14.74], [-7.73, 1.37, 14.74], [-7.73, 0.0, 16.67], [-5.8, 4.1, 16.67], [-5.8, 2.73, 18.6], [-7.73, 1.37, 18.6], [-7.71, -0.0, 20.53], [-5.79, 4.06, 20.58], [-5.82, 2.67, 22.52], [-7.76, 1.33, 22.49], [-7.83, 5.37, 24.39], [-5.8, 3.93, 24.52], [-1.94, 2.33, 7.45], [-3.87, 1.22, 6.84], [-3.86, 0.0, 8.86], [-1.93, 4.1, 8.96], [-1.93, 2.72, 10.9], [-3.86, 1.34, 10.86], [-3.86, 0.0, 12.8], [-1.93, 4.1, 12.8], [-1.93, 2.73, 14.74], [-3.86, 1.37, 14.74], [-3.86, 0.0, 16.67], [-1.93, 4.1, 16.67], [-1.93, 2.73, 18.6], [-3.86, 1.37, 18.6], [-3.88, -0.01, 20.55], [-1.94, 4.1, 20.55], [-1.93, 2.69, 22.45], [-3.87, 1.32, 22.53], [-3.82, 5.32, 24.42], [-1.76, 4.01, 24.39], [-13.53, 2.33, 7.45], [-0.0, 1.22, 6.84], [-0.0, 0.0, 8.86], [-13.52, 4.1, 8.96], [-13.52, 2.72, 10.9], [-15.45, 1.34, 10.86], [0.0, 0.0, 12.8], [-13.52, 4.1, 12.8], [-13.52, 2.73, 14.74], [0.0, 1.37, 14.74], [0.0, 0.0, 16.67], [-13.52, 4.1, 16.67], [-13.52, 2.73, 18.6], [0.0, 1.37, 18.6], [-0.01, 0.01, 20.53], [-13.54, 4.11, 20.52], [-13.51, 2.79, 22.48], [-15.42, 1.41, 22.42], [-15.37, 0.05, 24.33], [-13.42, 4.16, 24.41], [-4.43, 2.27, 37.92], [-4.19, 5.0, 38.02], [-1.77, 0.95, 37.97], [-1.77, 3.6, 37.97], [-5.85, 5.0, 35.76], [-5.88, 2.27, 35.67], [-3.29, 3.63, 35.71], [-3.29, 0.91, 35.71], [-2.19, 2.27, 33.44], [-2.19, 5.0, 33.44], [-4.76, 0.9, 33.44], [-4.76, 3.65, 33.44], [-3.65, 5.0, 31.17], [-3.66, 2.27, 31.16], [-6.23, 3.63, 31.17], [-6.23, 0.91, 31.17], [-5.16, 2.3, 28.87], [-5.15, 5.03, 28.97], [-2.55, 0.92, 28.92], [-2.53, 3.65, 28.94], [-1.53, 5.06, 26.62], [-1.63, 2.33, 26.43], [-4.07, 3.7, 26.82], [-4.04, 0.99, 26.77], [-9.58, 2.27, 37.92], [-9.35, 5.0, 38.02], [-6.93, 0.95, 37.97], [-6.93, 3.6, 37.97], [-11.0, 5.0, 35.76], [-11.03, 2.27, 35.67], [-8.44, 3.63, 35.71], [-8.44, 0.91, 35.71], [-7.34, 2.27, 33.44], [-7.34, 5.0, 33.44], [-9.91, 0.9, 33.44], [-9.91, 3.65, 33.44], [-8.81, 5.0, 31.17], [-8.81, 2.27, 31.16], [-11.38, 3.63, 31.17], [-11.38, 0.91, 31.17], [-10.27, 2.23, 28.82], [-10.28, 4.95, 28.9], [-7.69, 0.92, 28.92], [-7.69, 3.65, 28.93], [-6.52, 5.04, 26.72], [-6.64, 2.3, 26.47], [-9.1, 3.57, 26.63], [-9.11, 0.8, 26.72], [-14.73, 2.27, 37.92], [-14.5, 5.0, 38.02], [-12.08, 0.95, 37.97], [-12.08, 3.6, 37.97], [-0.7, 5.0, 35.76], [-0.73, 2.27, 35.67], [-13.59, 3.63, 35.71], [-13.59, 0.91, 35.71], [-12.49, 2.27, 33.44], [-12.49, 5.0, 33.44], [-15.06, 0.9, 33.44], [-15.06, 3.65, 33.44], [-13.96, 5.0, 31.17], [-13.96, 2.27, 31.16], [-1.08, 3.63, 31.17], [-1.08, 0.91, 31.17], [-0.01, 2.31, 28.8], [-15.47, 5.04, 28.91], [-12.84, 0.86, 28.89], [-12.85, 3.59, 28.86], [-11.69, 4.79, 26.59], [-11.82, 2.02, 26.5], [-14.34, 3.68, 26.63], [-14.46, 0.92, 26.69]], "largest_force_eV_per_A": 0.015}, "run_times": ["structure search with the learned potential PET-MAD and D3 (152 atoms): 337 s on 16 vCPUs (AMD EPYC).", "r²SCAN+rVV10 potentials and edges of a bulk crystal in our DFT code (2 atoms): 12 s on 16 vCPUs (AMD EPYC).", "HSE06 band edges of a bulk crystal in our DFT code (2 atoms): 4 s on 16 vCPUs (AMD EPYC).", "r²SCAN+rVV10 relaxation of a slab in our DFT code, 3 runs (72 to 152 atoms): 27 to 338 s each on 16 vCPUs (AMD EPYC).", "r²SCAN+rVV10 single point of a slab in our DFT code, 3 runs (72 to 152 atoms): 46 to 154 s each on 16 vCPUs (AMD EPYC, Intel Xeon)."]}